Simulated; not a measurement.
{"property": "nucleation of a metal on a surface: a small cluster, flat against heaped", "metal": "Fe", "atoms": 4, "substrate": "bare rutile TiO₂(110)", "series": ["Fe clusters on bare rutile TiO₂(110), by the number of atoms", "Clusters of 4 atoms on bare rutile TiO₂(110), by the metal", "Clusters of 4 Fe atoms, by the substrate"], "slab": "The slab was cut from the bulk crystal, with 3 trilayers, of which the lowest is held. Its back has split water, which stands in for the crystal below. Its cell has 126 atoms. Binding on this face swings with the number of layers. The slab's highest filled level lies in its lower half, about 0.3 eV inside the upper half's gap.", "method": "Plane-wave PAW DFT, with a dipole correction, a 2×2 k-mesh and 0.03 eV of Gaussian smearing, from which the energies are extrapolated to none. r²SCAN+rVV10 (cutoff 570 eV) chose the structures. PBEsol (510 eV) and rev-vdW-DF2 (510 eV) relaxed those again wherever they give a value, with no wider search. All are on r²SCAN+rVV10's lattice. HSE06+D3(BJ) (510 eV) gives single points on r²SCAN+rVV10's structures. In the DFT code each final energy had a search for lower electronic states with collinear spins, which doesn't try every magnetic order. There is no spin–orbit, zero-point or thermal term, and no vibrations were calculated. The free atom is in each method's lowest state, which needn't be the real atom's.", "search": "The learned potentials PET-MAD-S v1.6.0 and PET-OMat-S v1.0.0 (with D3) and a third one relaxed 450 random, grown and altered starts, and any that split or came within 4.3 Å of its periodic image was dropped. r²SCAN+rVV10 at 450 eV on a 1×1 k-mesh shifted off Γ began to relax 21 of their low structures, and went on with 9, of which 4 had the full settings. A potential also chose some of the relaxations' steps, but every structure here ends on DFT's own forces (at most 0.06 eV/Å, or 0.08 in the other relaxed methods).", "definitions": "A cluster is heaped if an atom sits on top of others, or stands over 1.2 Å above one and clearly further from the slab, so an upright one counts. Any other is called flat, and can be tilted, puckered or even three-dimensional. Either may be a saddle. One under which a bond of the slab has parted counts apart, as reacted. Reactions, alloying and defects weren't searched for. But for their difference, the energies are of the lower of flat and heaped, and a positive binding is a gain.", "known_errors": "This method missed our own marks against measurements. In r²SCAN+rVV10, dimers' binding on metals had a median error of 47% (0.09 eV; always guessing the measured median gives 34%), too strong in 6 of 14, with the right sign in 10 of 11 changes over 0.1 eV. Lone atoms' binding, nearly all on metals, had a median error of 26% (0.53 eV; always guessing the measured median gives 15%), too strong in 21 of 26, with the right sign in 48 of 62 changes over 0.1 eV. Whether the flat cluster of six is the lower gave the observed wetting in 50 of 59 pairs, and wrongly said 'wets' in 9 and 'does not wet' in 0, while guessing that metals alone are wetted gets 50. No nitride, silica or passivated face was among these. A search of twice the effort from another seed, on 25 random pairs of this sort, ended over 0.1 eV lower for 8 of 129 structures and as much higher for 1 (by at most 1.2 eV, or 11% of that one's binding against free atoms). It found 6 forms that the first hadn't, and missed 3. With a denser mesh (and a metal one layer thicker) or a wider sheet, the binding per atom of 12 clusters of four against free atoms moved by at most 0.09 eV (2%). Heaped less flat moved by at most 0.11 eV (10% of its mean size), but for one case whose new search missed the lowest heap, by 2.0 eV.", "doubts": ["Some of these results are doubtful; see the notes after them."], "energies_eV": {"heaped less flat, for the whole cluster (positive if flat is lower)": {"r²SCAN+rVV10": 0.4, "PBEsol": 0.37, "rev-vdW-DF2": 0.25, "HSE06+D3(BJ)": 0.38}, "binding per atom, against lone adatoms": {"r²SCAN+rVV10": 0.49, "PBEsol": 0.52, "rev-vdW-DF2": 0.48, "HSE06+D3(BJ)": 0.29}, "binding of the last atom, against a lone adatom": {"r²SCAN+rVV10": 0.79, "PBEsol": 1.09, "rev-vdW-DF2": 0.94}, "energy per atom over the bulk metal": {"r²SCAN+rVV10": 1.57, "PBEsol": 1.78, "rev-vdW-DF2": 1.66}, "binding per atom, against free atoms": {"r²SCAN+rVV10": 3.32, "PBEsol": 3.88, "rev-vdW-DF2": 3.37, "HSE06+D3(BJ)": 2.34}, "binding against two clusters, of 2 and 2 atoms": {"r²SCAN+rVV10": 0.78, "PBEsol": 1.85, "rev-vdW-DF2": 1.63, "HSE06+D3(BJ)": -0.64}}, "agreement_on_the_sign": {"heaped less flat, for the whole cluster (positive if flat is lower)": "all 4 methods agree", "binding per atom, against lone adatoms": "all 4 methods agree"}, "structures_in_r²SCAN+rVV10": {"surface_cell_ang": [[10.97, 0.0], [3.31, 10.46]], "flat": {"shape": "planar", "raised_atoms": 0, "distances_between_neighbours_ang": [2.44, 2.44, 2.48, 2.48, 2.61], "each_atom's_nearest_in_the_slab_ang": ["O 1.98, O 2.14, O 2.16", "O 2.01, O 2.26", "O 1.98, O 2.14, O 2.16", "O 2.01, O 2.26"], "heights_over_the_clean_slab's_highest_atom_but_H_ang": [0.51, 0.71, 0.51, 0.71], "largest_move_of_a_slab_atom_but_H_ang": 0.37, "bader_charge_e": 2.16, "atoms'_Hirshfeld_moments_muB": [3.1, 3.0, 3.1, 3.0], "moment_of_the_cell_muB": 10.5, "work_function_eV": 4.13, "binding_within_the_cluster_lifted_off_and_frozen_eV": 6.47, "binding_of_that_frozen_cluster_to_the_slab_eV": 6.8, "distance_to_its_periodic_image_ang": 6.9, "atoms_from_its_middle_ang": ["Fe 2.06 -0.27 -0.10", "Fe 0.15 1.30 0.10", "Fe -2.06 0.27 -0.10", "Fe -0.14 -1.30 0.10"], "nearest_slab_atoms_ang": ["O -1.99 0.15 -2.07", "O 1.99 -0.15 -2.07", "O 0.54 1.95 -1.76", "O -0.54 -1.95 -1.77", "O 4.09 -0.73 -0.57", "O -4.09 0.73 -0.57", "O -1.73 2.36 -0.58", "O 1.73 -2.35 -0.58", "Ti 0.00 0.00 -1.98", "Ti 3.15 -1.80 -1.97", "Ti -3.16 1.79 -1.98", "Ti -2.45 -1.77 -2.01", "Ti 2.45 1.77 -2.01", "Ti -0.73 3.53 -1.70", "Ti 0.72 -3.53 -1.71", "O -0.48 -4.32 -0.57", "O 0.48 4.32 -0.57", "O -4.37 -1.67 -1.66"]}, "heaped": {"shape": "three-dimensional", "raised_atoms": 1, "distances_between_neighbours_ang": [2.32, 2.32, 2.32, 2.39, 2.88, 2.88], "each_atom's_nearest_in_the_slab_ang": ["O 2.03, O 2.17, O 2.18", "O 1.98, O 2.14", "O 1.98, O 2.13", "O 3.61"], "heights_over_the_clean_slab's_highest_atom_but_H_ang": [0.53, 0.56, 0.57, 2.25], "largest_move_of_a_slab_atom_but_H_ang": 0.42, "bader_charge_e": 1.86, "atoms'_Hirshfeld_moments_muB": [2.9, 2.9, 2.9, 3.1], "moment_of_the_cell_muB": 10.3, "work_function_eV": 3.83, "binding_within_the_cluster_lifted_off_and_frozen_eV": 6.92, "binding_of_that_frozen_cluster_to_the_slab_eV": 5.95, "distance_to_its_periodic_image_ang": 8.6, "atoms_from_its_middle_ang": ["Fe -1.00 1.37 -0.45", "Fe -0.42 -1.45 -0.41", "Fe 1.51 -0.04 -0.41", "Fe -0.09 0.11 1.27"], "nearest_slab_atoms_ang": ["O 2.84 -1.40 -0.96", "O 0.49 -3.12 -0.96", "O -0.96 1.33 -2.47", "O 0.54 -0.73 -2.18", "O -3.05 1.83 -0.99", "O -0.82 3.47 -1.00", "O -1.88 -2.45 -1.92", "O 2.93 1.06 -1.92", "Ti -1.53 -0.50 -2.37", "Ti 0.95 1.31 -2.37", "Ti -2.17 2.99 -2.32", "Ti 1.75 -2.38 -2.25", "Ti -0.68 -4.15 -2.05", "Ti 4.18 -0.59 -2.05"]}}, "states_in_HSE06+D3(BJ)": {"flat": {"moment_of_the_cell_muB": 10.5, "work_function_eV": 3.77}, "heaped": {"moment_of_the_cell_muB": 10.0, "work_function_eV": 3.32}, "clean slab": {"band_edges_from_the_vacuum_on_a_2x2_mesh_through_Gamma_eV": [-8.27, -4.88]}, "D3's_part_of_heaped_less_flat_which_can_jump_with_coordination_eV": 0.06}, "lone_adatom": {"binding_against_the_free_atom_eV": {"r²SCAN+rVV10": 2.83, "PBEsol": 3.36, "rev-vdW-DF2": 2.89, "HSE06+D3(BJ)": 2.05}, "in_r²SCAN+rVV10": {"each_atom's_nearest_in_the_slab_ang": ["O 1.81, O 1.81"], "heights_over_the_clean_slab's_highest_atom_but_H_ang": [0.96], "largest_move_of_a_slab_atom_but_H_ang": 0.32, "bader_charge_e": 1.03, "atoms'_Hirshfeld_moments_muB": [3.1], "moment_of_the_cell_muB": 2.5, "work_function_eV": 4.22}}, "free_atom's_unpaired_electrons": {"r²SCAN+rVV10": 4.0, "PBEsol": 4.0, "rev-vdW-DF2": 4.0, "HSE06+D3(BJ)": 4.0}, "bulk_metal_cohesive_energy_eV": {"r²SCAN+rVV10": 4.88, "PBEsol": 5.66, "rev-vdW-DF2": 5.03}, "clean_slab_in_r²SCAN+rVV10": {"band_edges_from_the_vacuum_on_a_2x2_mesh_through_Gamma_eV": [-7.53, -5.3]}, "other_runs": "Those of the lone adatom, the clean slab and the other references are in this pair's record of two atoms, and each smaller cluster's in its own.", "notes_on_the_results": {"doubts": ["The program questioned the state or energy of the lone adatom in HSE06+D3(BJ) (changed_filling, excitonic_instability), the flat cluster in HSE06+D3(BJ) (dispersion_reference_change, excitonic_instability) and the heaped cluster in HSE06+D3(BJ) (excitonic_instability)."]}, "run_times": ["relaxations with a learned potential, and not DFT, 5 runs (130 atoms): 2 to 37 s each on one shared H100.", "search for a cluster's structures on the learned potential PET-MAD-S v1.6.0 (130 atoms): 1,034 s on 8 vCPUs (AMD EPYC).", "search for a cluster's structures on the learned potential PET-OMat-S v1.0.0 (130 atoms): 659 s on 8 vCPUs (AMD EPYC).", "r²SCAN+rVV10 points of a first look at a cluster, in the DFT code, 11 runs (130 atoms): 12 to 17 s each on one H100.", "r²SCAN+rVV10 points of a first look at a cluster (first steps chosen on PET-MAD-S v1.6.0, corrected to them), in the DFT code, 6 runs (130 atoms): 23 to 30 s each on one H100.", "r²SCAN+rVV10 points of a first look at a cluster (first steps chosen on PET-OMat-S v1.0.0, corrected to them), in the DFT code, 4 runs (130 atoms): 23 to 28 s each on one H100.", "r²SCAN+rVV10 points that relax a cluster, in the DFT code, 7 runs (130 atoms): 21 to 41 s each on one H100.", "r²SCAN+rVV10 points that relax a cluster (first steps chosen on PET-MAD-S v1.6.0, corrected to them), in the DFT code, 2 runs (130 atoms): 31 to 52 s each on one H100.", "r²SCAN+rVV10 points that relax a cluster, with the search for lower states, in the DFT code, 4 runs (130 atoms): 78 to 125 s each on one H100.", "PBEsol points that relax a cluster, with the search for lower states, in the DFT code, 2 runs (130 atoms): 60 to 63 s each on one H100.", "rev-vdW-DF2 points that relax a cluster, with the search for lower states, in the DFT code, 2 runs (130 atoms): 59 to 60 s each on one H100.", "HSE06+D3(BJ) single point of a cluster on its slab, with the search for lower states, in the DFT code, 2 runs (130 atoms): 354 to 367 s each on one H100.", "r²SCAN+rVV10 single points of a cluster lifted off its slab, with the search for lower states, in the DFT code, 2 runs (4 atoms): 22 to 26 s each on one H100."]}